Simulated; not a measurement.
{"formula": "CaLaRh2Al", "space_group": "Imm2", "property": "orbital make-up of the electronic states", "method": {"name": "r²SCAN, with Löwdin's projections of the states", "program": "our DFT code", "known_error": "In our tests on 61 crystals, our DFT code and VASP agreed within 0.05 eV on a centre and 1 point on a share nine times in ten, but another choice of orbitals often changes a share by 10 to 60% of itself, and typically moves a centre by 0.1 eV, or by 0.3 for an early metal's d and 0.7 for a metal's p."}, "notes": ["Our DFT code projects the states on free atoms' orbitals, made orthogonal by Löwdin's method, and our own script averages over energy, so counts and shares are approximate.", "A shell's centre is the mean energy of the middle 80% of its filled states, over all its element's atoms, and its marks are the means around their 10% and 90% points. Its count includes its share of the bonds, so a formally empty shell has one too.", "Energies are from the Fermi level, and states are counted down to −12 eV, or −17 for La 5d and Al 3p. A shell may have gaps between its marks, so its centre is a mean and needn't be a level. Weight in a distant band can pull a mark far out, and the centre too.", "Densities of states are of both spins, and are converged to about 5%, except beside narrow peaks and in dips. Those at the Fermi level are averaged over about 0.1 eV, so beside a steep edge they take in its tail.", "The rest of the states lies in shells that aren't named, such as most elements' outer s, or in no orbital, as between the atoms. Most metals' empty p shells aren't projected on, so their neighbours' counts and shares take in part of that weight.", "The empty d shell of Ca is projected on for the shares, and not for the counts.", "The d shells of Ca and La are wide enough to take in part of the neighbours' states, so their weight in the filled states and at the Fermi level can be too high.", "The f shell of La is empty in the free atom, so its count is mixed in from other states, and its weight in the filled states and at the Fermi level depends much on the projection."], "structure": {"cell": {"a": 4.029, "b": 5.92, "c": 8.989}, "sites": [["Ca", "2a", 0, 0, 0], ["La", "2a", 0, 0, 0.3901], ["Rh", "4d", 0, 0.2499, 0.7032], ["Al", "2b", 0, 0.5, 0.1982]], "relaxed_in": "r²SCAN", "starting_structure": "a guess, made by putting other elements into another crystal's structure, and relaxing or resizing it with learned potentials"}, "values": {"filled_shells": {"La 5d": {"electrons_per_atom": 2.2, "centre_eV": -2.22, "lower_mark_eV": -4.4, "upper_mark_eV": -0.3}, "La 4f": {"electrons_per_atom": 0.2, "centre_eV": -1.73, "lower_mark_eV": -3.2, "upper_mark_eV": -0.3}, "Rh 4d": {"electrons_per_atom": 8.6, "centre_eV": -2.27, "lower_mark_eV": -3.5, "upper_mark_eV": -1.2}, "Al 3p": {"electrons_per_atom": 2.1, "centre_eV": -2.73, "lower_mark_eV": -4.4, "upper_mark_eV": -0.4}}, "states_at_the_fermi_level_per_eV_per_atom": 0.49, "mean_states_per_eV_per_atom_in_ranges_from_the_fermi_level": {"−1.5 to 0 eV": 0.67, "−0.3 to 0 eV": 0.59, "0 to 0.3 eV": 0.42, "0 to 1.5 eV": 0.65}, "shares_at_the_fermi_level_percent": {"La 5d": 26, "Rh 4d": 22, "Al 3p": 21, "Ca 3d": 7, "La 4f": 3, "the rest": 20}, "states_at_the_fermi_level_per_eV_per_atom_of_its_element": {"Ca 3d": 0.17, "La 5d": 0.65, "La 4f": 0.077, "Rh 4d": 0.27, "Al 3p": 0.53}}, "ground_state": {"method": "r²SCAN", "program": "our DFT code", "energy_above_hull_meV_per_atom": 12, "magnetic_order": "none"}, "notes_on_the_results": {"notes": ["Within 1.5 eV of the Fermi level the density of states, per eV and atom and averaged over about 0.1 eV, is highest (1.19) at the lower end of that range. Within 1.5 eV of the Fermi level it is lowest (0.27) at +0.45 eV."]}, "run_times": {"this_property": ["Our DFT code, r²SCAN single point with density of states, 2 runs (5 atoms, 11×11×11 k-mesh, 20×20×20 k-mesh for the density of states): 51 to 52 s each on 16 vCPUs (AMD EPYC).", "Of these, the runs added for the analysis of the shells (methods run: r²SCAN) used 14 vCPU-minutes.", "Of these, the runs added for the analysis of the Fermi level (methods run: r²SCAN) used 14 vCPU-minutes.", "A calculation may also rest on runs that weren't added for it."]}}